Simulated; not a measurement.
{"series": "Solutes and the host's own atoms diffusing along the Σ7 (321)[-111] symmetric tilt boundary of W (bcc)", "what_changes": "the moving element", "about": "These values are gathered from the members' own records, and the series may have further members that aren't given here. A pair of members is compared in the methods that have both. The methods disagree on it if two put it in opposite orders, each by more than any stated margin, and it's otherwise too close to tell if one is within that margin. Signs are counted likewise. A percentage is null where the mean size is within the margin. Agreement between methods doesn't show that they're right.", "quantities": [{"quantity": "activation energy in the easiest direction, in eV", "methods_and_checks": ["r²SCAN forms and saddles in the DFT code, from a learned potential's search, with the other methods as single points on those structures, scaled to their own lattices. They're at 0 K, with one defect in a small periodic cell. Each activation energy counts from the lowest state in its own cell, so a boundary that binds the mover can have a higher one than the crystal and still carry more. H, B, C, N and O were made to travel only as interstitials. This sort missed its lab check, of activation energies in metals. Differences between guests in one metal were off by 0.41 eV, or 148% of their measured size. Differences between metals' self-diffusion were off by 0.50 eV, or 54% of their measured size. Most guests' measurements are of the triple product, which includes segregation, and were compared with the route's top over the guest in the perfect crystal. The median of three of our higher-energy boundaries stood for a polycrystal. Each was taken in its easiest direction, though a real polycrystal needs the harder ones too."], "members": [{"member": "H", "r²SCAN": 0.19, "PBEsol": 0.2, "RPBE": 0.18}, {"member": "B", "r²SCAN": 0.89, "PBEsol": 0.88, "RPBE": 0.83}, {"member": "C", "r²SCAN": 0.45, "PBEsol": 0.46, "RPBE": 0.39}, {"member": "N", "r²SCAN": 0.57, "PBEsol": 0.6, "RPBE": 0.52}, {"member": "O", "r²SCAN": 0.5, "PBEsol": 0.49, "RPBE": 0.48}, {"member": "F", "r²SCAN": 0.41, "PBEsol": 0.41, "RPBE": 0.37}, {"member": "Si", "r²SCAN": 0.82, "PBEsol": 0.87, "RPBE": 0.73}, {"member": "Cl", "r²SCAN": 0.63, "PBEsol": 0.6, "RPBE": 0.56}, {"member": "Ti", "r²SCAN": 2.84, "PBEsol": 2.69, "RPBE": 2.73}, {"member": "Ni", "r²SCAN": 0.79, "PBEsol": 0.8, "RPBE": 0.77}, {"member": "W's own atoms", "r²SCAN": 3.04, "PBEsol": 2.95, "RPBE": 2.84}], "agreement": {"margin": 0.05, "all methods": {"on_each_member's_sign": {"agree": 11, "disagree": 0}, "on_each_pair's_order": {"agree": 49, "disagree": 0, "too_close_to_tell": 6}}, "PBEsol against r²SCAN": {"on_each_member's_sign": {"agree": 11, "disagree": 0}, "on_each_pair's_order": {"agree": 50, "disagree": 0, "too_close_to_tell": 5}, "mean_difference": -0.0164, "mean_absolute_difference_as_percent_of_the_mean_size": 3.6, "mean_absolute_difference_in_changes_between_members_as_percent_of_their_mean_size": 6.3}, "RPBE against r²SCAN": {"on_each_member's_sign": {"agree": 11, "disagree": 0}, "on_each_pair's_order": {"agree": 50, "disagree": 0, "too_close_to_tell": 5}, "mean_difference": -0.0664, "mean_absolute_difference_as_percent_of_the_mean_size": 6.6, "mean_absolute_difference_in_changes_between_members_as_percent_of_their_mean_size": 6.1}}}, {"quantity": "segregation energy of the lowest state, in eV (negative where it's bound)", "methods_and_checks": ["r²SCAN forms and saddles in the DFT code, from a learned potential's search, with the other methods as single points on those structures, scaled to their own lattices. They're at 0 K, with one defect in a small periodic cell. Each activation energy counts from the lowest state in its own cell, so a boundary that binds the mover can have a higher one than the crystal and still carry more. H, B, C, N and O were made to travel only as interstitials. This sort missed its lab check, of activation energies in metals. Differences between guests in one metal were off by 0.41 eV, or 148% of their measured size. Differences between metals' self-diffusion were off by 0.50 eV, or 54% of their measured size. Most guests' measurements are of the triple product, which includes segregation, and were compared with the route's top over the guest in the perfect crystal. The median of three of our higher-energy boundaries stood for a polycrystal. Each was taken in its easiest direction, though a real polycrystal needs the harder ones too."], "members": [{"member": "H", "r²SCAN": -1.01, "PBEsol": -1.02, "RPBE": -0.96}, {"member": "B", "r²SCAN": -3.54, "PBEsol": -3.49, "RPBE": -3.22}, {"member": "C", "r²SCAN": -2.29, "PBEsol": -2.25, "RPBE": -2.02}, {"member": "N", "r²SCAN": -2.3, "PBEsol": -2.25, "RPBE": -2.14}, {"member": "O", "r²SCAN": -3.05, "PBEsol": -2.93, "RPBE": -2.84}, {"member": "F", "r²SCAN": -3.27, "PBEsol": -3.07, "RPBE": -2.89}, {"member": "Si", "r²SCAN": -1.31, "PBEsol": -1.21, "RPBE": -1.19}, {"member": "Cl", "r²SCAN": -2.68, "PBEsol": -2.37, "RPBE": -2.23}, {"member": "Ti", "r²SCAN": -0.04, "PBEsol": 0.03, "RPBE": -0.02}, {"member": "Ni", "r²SCAN": -1.43, "PBEsol": -1.36, "RPBE": -1.23}], "agreement": {"margin": 0.05, "all methods": {"on_each_member's_sign": {"agree": 9, "disagree": 0, "too_close_to_tell": 1}, "on_each_pair's_order": {"agree": 42, "disagree": 0, "too_close_to_tell": 3}}, "PBEsol against r²SCAN": {"on_each_member's_sign": {"agree": 9, "disagree": 0, "too_close_to_tell": 1}, "on_each_pair's_order": {"agree": 44, "disagree": 0, "too_close_to_tell": 1}, "mean_difference": 0.1, "mean_absolute_difference_as_percent_of_the_mean_size": 4.9, "mean_absolute_difference_in_changes_between_members_as_percent_of_their_mean_size": 7.5}, "RPBE against r²SCAN": {"on_each_member's_sign": {"agree": 9, "disagree": 0, "too_close_to_tell": 1}, "on_each_pair's_order": {"agree": 42, "disagree": 0, "too_close_to_tell": 3}, "mean_difference": 0.218, "mean_absolute_difference_as_percent_of_the_mean_size": 10.4, "mean_absolute_difference_in_changes_between_members_as_percent_of_their_mean_size": 12.6}}}, {"quantity": "activation energy in the easiest direction less the perfect crystal's, in eV", "methods_and_checks": ["r²SCAN forms and saddles in the DFT code, from a learned potential's search, with the other methods as single points on those structures, scaled to their own lattices. They're at 0 K, with one defect in a small periodic cell. Each activation energy counts from the lowest state in its own cell, so a boundary that binds the mover can have a higher one than the crystal and still carry more. H, B, C, N and O were made to travel only as interstitials. This sort missed its lab check, of activation energies in metals. Differences between guests in one metal were off by 0.41 eV, or 148% of their measured size. Differences between metals' self-diffusion were off by 0.50 eV, or 54% of their measured size. Most guests' measurements are of the triple product, which includes segregation, and were compared with the route's top over the guest in the perfect crystal. The median of three of our higher-energy boundaries stood for a polycrystal. Each was taken in its easiest direction, though a real polycrystal needs the harder ones too."], "members": [{"member": "H", "r²SCAN": -0.02, "PBEsol": -0.01, "RPBE": -0.02}, {"member": "B", "r²SCAN": -0.81, "PBEsol": -0.72, "RPBE": -0.74}, {"member": "C", "r²SCAN": -1.16, "PBEsol": -1.1, "RPBE": -1.09}, {"member": "N", "r²SCAN": -0.25, "PBEsol": -0.17, "RPBE": -0.16}, {"member": "O", "r²SCAN": 0.33, "PBEsol": 0.29, "RPBE": 0.27}, {"member": "F", "r²SCAN": -0.54, "PBEsol": -0.63, "RPBE": -0.77}, {"member": "Si", "r²SCAN": -4.44, "PBEsol": -4.1, "RPBE": -3.95}, {"member": "Cl", "r²SCAN": -3.34, "PBEsol": -3.42, "RPBE": -3.31}, {"member": "Ti", "r²SCAN": -2.73, "PBEsol": -2.6, "RPBE": -2.25}, {"member": "Ni", "r²SCAN": -4.28, "PBEsol": -3.97, "RPBE": -3.76}, {"member": "W's own atoms", "r²SCAN": -2.44, "PBEsol": -2.19, "RPBE": -2.04}], "agreement": {"margin": 0.05, "all methods": {"on_each_member's_sign": {"agree": 10, "disagree": 0, "too_close_to_tell": 1}, "on_each_pair's_order": {"agree": 54, "disagree": 0, "too_close_to_tell": 1}}, "PBEsol against r²SCAN": {"on_each_member's_sign": {"agree": 10, "disagree": 0, "too_close_to_tell": 1}, "on_each_pair's_order": {"agree": 55, "disagree": 0}, "mean_difference": 0.0964, "mean_absolute_difference_as_percent_of_the_mean_size": 7.3, "mean_absolute_difference_in_changes_between_members_as_percent_of_their_mean_size": 8.6}, "RPBE against r²SCAN": {"on_each_member's_sign": {"agree": 10, "disagree": 0, "too_close_to_tell": 1}, "on_each_pair's_order": {"agree": 54, "disagree": 0, "too_close_to_tell": 1}, "mean_difference": 0.169, "mean_absolute_difference_as_percent_of_the_mean_size": 12.0, "mean_absolute_difference_in_changes_between_members_as_percent_of_their_mean_size": 14.5}}}, {"quantity": "activation energy of that mover's dilute flux in the easiest direction less the perfect crystal's, in eV (with the segregation energy counted)", "methods_and_checks": ["r²SCAN forms and saddles in the DFT code, from a learned potential's search, with the other methods as single points on those structures, scaled to their own lattices. They're at 0 K, with one defect in a small periodic cell. Each activation energy counts from the lowest state in its own cell, so a boundary that binds the mover can have a higher one than the crystal and still carry more. H, B, C, N and O were made to travel only as interstitials. This sort missed its lab check, of activation energies in metals. Differences between guests in one metal were off by 0.41 eV, or 148% of their measured size. Differences between metals' self-diffusion were off by 0.50 eV, or 54% of their measured size. Most guests' measurements are of the triple product, which includes segregation, and were compared with the route's top over the guest in the perfect crystal. The median of three of our higher-energy boundaries stood for a polycrystal. Each was taken in its easiest direction, though a real polycrystal needs the harder ones too."], "members": [{"member": "H", "r²SCAN": -1.03, "PBEsol": -1.03, "RPBE": -0.97}, {"member": "B", "r²SCAN": -4.35, "PBEsol": -4.21, "RPBE": -3.95}, {"member": "C", "r²SCAN": -3.45, "PBEsol": -3.35, "RPBE": -3.12}, {"member": "N", "r²SCAN": -2.55, "PBEsol": -2.42, "RPBE": -2.3}, {"member": "O", "r²SCAN": -2.72, "PBEsol": -2.64, "RPBE": -2.57}, {"member": "F", "r²SCAN": -3.81, "PBEsol": -3.7, "RPBE": -3.66}, {"member": "Si", "r²SCAN": -5.74, "PBEsol": -5.32, "RPBE": -5.15}, {"member": "Cl", "r²SCAN": -6.02, "PBEsol": -5.79, "RPBE": -5.54}, {"member": "Ti", "r²SCAN": -2.77, "PBEsol": -2.58, "RPBE": -2.27}, {"member": "Ni", "r²SCAN": -5.71, "PBEsol": -5.33, "RPBE": -4.99}], "agreement": {"margin": 0.05, "all methods": {"on_each_member's_sign": {"agree": 10, "disagree": 0}, "on_each_pair's_order": {"agree": 42, "disagree": 0, "too_close_to_tell": 3}}, "PBEsol against r²SCAN": {"on_each_member's_sign": {"agree": 10, "disagree": 0}, "on_each_pair's_order": {"agree": 43, "disagree": 0, "too_close_to_tell": 2}, "mean_difference": 0.178, "mean_absolute_difference_as_percent_of_the_mean_size": 4.7, "mean_absolute_difference_in_changes_between_members_as_percent_of_their_mean_size": 7.8}, "RPBE against r²SCAN": {"on_each_member's_sign": {"agree": 10, "disagree": 0}, "on_each_pair's_order": {"agree": 42, "disagree": 0, "too_close_to_tell": 3}, "mean_difference": 0.363, "mean_absolute_difference_as_percent_of_the_mean_size": 9.5, "mean_absolute_difference_in_changes_between_members_as_percent_of_their_mean_size": 13.2}}}]}